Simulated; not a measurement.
{"subject": "The ideal tensile strength of the Σ51 (551)[1-10] symmetric tilt boundary of Cu (fcc)", "series": ["Tensile strength of grain boundaries in Cu (fcc): symmetric tilt about [1-10]", "Tensile strength of the Σ51 (551)[1-10] symmetric tilt boundary in fcc crystals"], "method": "Plane-wave PAW DFT in VASP 6.6.1 (our patched build, which its runs name), at 0 K, without vibrations or spin–orbit coupling. A periodic bicrystal is stretched along its boundaries' normal, with its width held at the bulk's and no shear strain, and its atoms are relaxed at each step. The strength is the highest normal stress on that path. r²SCAN, PBEsol and RPBE each have a path of their own, on their own lattice and with their own random shaking. The cell is too small for a crack or a dislocation to start locally, so this is an ideal strength, far above a real one. The cell has 48 sites, is 2.5 Å across at its narrowest, and has two equivalent boundaries about 12 Å apart. Their starting form was proposed by a search on potentials, relaxed by DFT in our DFT code, and scaled to VASP's lattice. Strains count from that clean cell's height. The steps are of 3% strain, until the stress has fallen by a fifth, or for three steps after its highest. A bicrystal goes on past such a fall while it has slid more than it has opened, and for up to six steps after its highest while its stress is rising again. Two more, of 1.5% and 0.75%, then start from the highest point so far, and from any earlier peak that it fell a fifth from. Each step's start is shaken by 0.02 Å, and relaxed without symmetry, by an optimiser of ours, to 0.008 eV/Å, or until its stress is 30% under the highest. So a stress that is marked as not fully relaxed shows only where we stopped, and might have fallen to nothing. No test for saddles follows, and the highest point usually lies slightly past an instability. The perfect crystal is stretched along the same direction, but unshaken and in its smallest cell, so no slip or longer wave can lower its strength. The datasets are Cu, the cutoff is 450 eV, and the Gaussian smearing is 0.15 eV. The bicrystal's mesh is 11×3×1. Stresses are corrected for the basis's own (Pulay) stress, which was found from the bulk's energies, and is +0.9 GPa in r²SCAN. The k-points that are listed for the lattice's runs are counted before the crystal's symmetry reduced them. The paths have no spin.", "known_errors": "In our tests, other shaking and a finer k-mesh changed 15 strengths of six boundaries by a median 2%, but one by over 10% (Cu with Bi), and moved Cu's stresses before the peak by up to 9% of its strength, and Al's by about 5%. Merely rerunning an Ir boundary that rearranges changed its strength by up to 12%. Doubling the cell's narrow side lowered the strength of Mo's Σ5 (310) by 11%, and made the Σ3 (111) of Mo and W give way sooner too, but didn't change that of NiAl's Σ5 (310). A second code, our DFT code, with the unstretched cell's height and shear relaxed, gave seven r²SCAN strengths from 5% lower to 0.5% higher. ", "lab_check": "Ideal strengths of grain boundaries have no lab check, as real ones fail from flaws at far lower stresses.", "doubts": ["Some of these results are doubtful; see the notes after them."], "the_perfect_crystal": {"strain_percent_and_stress_GPa": {"r²SCAN": [[0.0, 0.1], [3.0, 6.3], [6.0, 11.3], [9.0, 15.1], [12.0, 17.9], [15.0, 19.5], [18.0, 20.6], [21.0, 21.4], [24.0, 21.9], [27.0, 22.0], [27.75, 22.0], [28.5, 22.0], [30.0, 21.9], [33.0, 21.9], [36.0, 21.8]], "PBEsol": [[0.0, 0.1], [3.0, 6.6], [6.0, 11.6], [9.0, 15.5], [12.0, 18.4], [15.0, 20.0], [18.0, 21.2], [21.0, 22.1], [24.0, 22.7], [27.0, 22.9], [30.0, 22.9], [33.0, 23.0], [33.75, 23.0], [34.5, 22.9], [36.0, 22.9], [39.0, 22.8], [42.0, 22.5]], "RPBE": [[0.0, 0.1], [3.0, 4.8], [6.0, 8.5], [9.0, 11.4], [12.0, 13.5], [15.0, 14.7], [18.0, 15.5], [21.0, 16.1], [24.0, 16.5], [27.0, 16.6], [30.0, 16.6], [30.75, 16.6], [31.5, 16.6], [33.0, 16.6], [36.0, 16.5], [39.0, 16.3]]}, "strength_GPa": {"r²SCAN": 22.0, "PBEsol": 23.0, "RPBE": 16.6}, "r²SCAN_at_the_highest_stress": {"mean_sideways_stress_GPa": 15.5, "shear_stress_on_the_plane_GPa": 2.0}}, "the_boundary": {"strain_percent_and_stress_GPa": {"r²SCAN": [[0.0, -0.4], [3.0, 5.3], [6.0, 9.8], [9.0, 13.2], [12.0, 15.8], [15.0, 17.3], [18.0, 17.7], [21.0, 19.0], [21.75, 19.4], [22.5, 12.5, "not fully relaxed"], [24.0, 12.8, "not fully relaxed"], [27.0, 13.2, "not fully relaxed"], [30.0, 13.1, "not fully relaxed"]], "PBEsol": [[0.0, -0.3], [3.0, 5.6], [6.0, 10.1], [9.0, 13.6], [12.0, 16.3], [15.0, 17.8], [18.0, 18.3], [21.0, 19.8], [22.5, 20.6], [23.25, 20.8], [24.0, 13.2, "not fully relaxed"], [27.0, 13.5, "not fully relaxed"], [30.0, 13.3, "not fully relaxed"]], "RPBE": [[0.0, -0.5], [3.0, 3.8], [6.0, 7.2], [9.0, 9.9], [12.0, 11.9], [15.0, 13.0], [18.0, 13.3], [21.0, 14.3], [21.75, 14.5], [22.5, 10.0, "not fully relaxed"], [24.0, 9.0, "not fully relaxed"], [27.0, 10.0, "not fully relaxed"], [30.0, 9.6, "not fully relaxed"]]}, "strength_GPa": {"r²SCAN": 19.4, "PBEsol": 20.8, "RPBE": 14.5}, "r²SCAN_at_the_highest_stress": {"mean_sideways_stress_GPa": 16.6, "shear_stress_on_the_plane_GPa": 0.0}, "r²SCAN_structures": {"most_stretched_bond": {"atoms": "Cu–Cu", "length_A": {"at_0_percent": 2.49, "at_the_highest_stress": 3.8}, "its_nearer_atom_from_a_boundary_A": 2.5}, "roomiest_hole": {"at_0_percent": {"radius_to_the_nearest_nucleus_A": 2.0, "that_atom's_first_distance_from_a_boundary_A": 2}, "at_the_highest_stress": {"radius_to_the_nearest_nucleus_A": 2.2, "that_atom's_first_distance_from_a_boundary_A": 0}, "at_30_percent_not_fully_relaxed": {"radius_to_the_nearest_nucleus_A": 3.4, "that_atom's_first_distance_from_a_boundary_A": 0}}, "largest_sideways_slip_between_neighbours_A": {"at_the_highest_stress": 1.1, "at_30_percent_not_fully_relaxed": 2.3}}}, "result": {"strength_GPa": {"r²SCAN": 19.4, "PBEsol": 20.8, "RPBE": 14.5}, "change_from_the_perfect_crystal_percent": {"r²SCAN": -12.0, "PBEsol": -9.4, "RPBE": -12.5}, "agreement": "The methods span 30% of the highest strength. In r²SCAN and RPBE it's weaker than the perfect crystal. In PBEsol it's within 10% of the perfect crystal, which is too close to tell. In r²SCAN, PBEsol and RPBE a boundary rearranged before its highest stress, so that comparison is less sure."}, "structure": {"about": "The bicrystal at its highest stress, relaxed in r²SCAN, in Cartesian Å. Its boundaries began near 0.5 and 0.0 of its height.", "cell": [[2.533, 0.0, 0.0], [1.267, 9.046, 0.0], [0.0, 0.0, 29.963]], "atoms": ["Cu 2.54 3.59 -0.02", "Cu 2.54 7.47 0.00", "Cu 2.53 0.35 1.38", "Cu 1.27 5.45 1.37", "Cu 1.27 2.65 2.40", "Cu 2.53 7.44 2.70", "Cu 2.53 4.81 3.68", "Cu 2.53 0.69 3.93", "Cu 1.27 6.88 4.99", "Cu 1.27 2.81 5.08", "Cu 2.54 8.99 6.17", "Cu 2.54 4.86 6.35", "Cu 2.54 2.10 7.36", "Cu 1.27 6.97 7.62", "Cu 1.27 4.21 8.63", "Cu 1.28 0.08 8.81", "Cu 2.54 6.26 9.90", "Cu 2.54 2.19 10.00", "Cu 1.28 8.37 11.05", "Cu 1.27 4.25 11.31", "Cu 1.28 1.62 12.28", "Cu 2.54 6.41 12.58", "Cu 2.54 3.60 13.61", "Cu 1.28 8.72 13.60", "Cu 1.28 5.45 15.01", "Cu 1.28 1.58 14.98", "Cu 1.28 8.70 16.36", "Cu 2.54 3.58 16.37", "Cu 2.55 6.40 17.38", "Cu 1.28 1.60 17.69", "Cu 1.28 4.24 18.67", "Cu 1.28 8.37 18.91", "Cu 2.55 2.17 19.98", "Cu 2.54 6.24 20.07", "Cu 1.28 0.06 21.16", "Cu 1.28 4.19 21.34", "Cu 1.28 6.95 22.35", "Cu 2.54 2.08 22.61", "Cu 2.54 4.84 23.62", "Cu 2.54 8.97 23.80", "Cu 1.27 2.79 24.89", "Cu 1.27 6.87 24.98", "Cu 2.54 0.67 26.04", "Cu 2.54 4.80 26.29", "Cu 2.54 7.46 27.26", "Cu 1.27 2.64 27.58", "Cu 1.27 5.47 28.59", "Cu 2.54 0.36 28.60"]}, "notes_on_the_results": {"doubts": ["In r²SCAN, PBEsol and RPBE, the boundary left its starting form before its highest stress, as neighbours slid by over 1 Å, so that is a rearranged structure's."]}, "run_times": ["r²SCAN stresses of the perfect crystal, for its lattice, in VASP (1 atoms): 138 s on 16 vCPUs (AMD EPYC).", "PBEsol stresses of the perfect crystal, for its lattice, in VASP (1 atoms): 50 s on 16 vCPUs (AMD EPYC).", "RPBE stresses of the perfect crystal, for its lattice, in VASP (1 atoms): 86 s on 16 vCPUs (AMD EPYC).", "r²SCAN relaxation in VASP, 13 runs (48 atoms): 1,615 to 11,300 s each on 32 vCPUs (AMD EPYC, Intel Xeon).", "PBEsol relaxation in VASP, 13 runs (48 atoms): 694 to 4,338 s each on 32 vCPUs (AMD EPYC, Intel Xeon).", "RPBE relaxation in VASP, 13 runs (48 atoms): 780 to 4,315 s each on 32 vCPUs (AMD EPYC, Intel Xeon).", "r²SCAN relaxation in VASP, 15 runs (1 atoms): 138 to 234 s each on 16 vCPUs (AMD EPYC, Intel Xeon).", "PBEsol relaxation in VASP, 17 runs (1 atoms): 31 to 96 s each on 16 vCPUs (AMD EPYC, Intel Xeon).", "RPBE relaxation in VASP, 16 runs (1 atoms): 41 to 168 s each on 16 vCPUs (AMD EPYC, Intel Xeon)."]}